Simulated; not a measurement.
{"formula": "Nb5Rh6Ga", "space_group": "Immm", "property": "orbital make-up of the electronic states", "method": {"name": "r²SCAN, with Löwdin's projections of the states", "program": "our DFT code", "known_error": "In our tests on 61 crystals, our DFT code and VASP agreed within 0.05 eV on a centre and 1 point on a share nine times in ten, but another choice of orbitals often changes a share by 10 to 60% of itself, and typically moves a centre by 0.1 eV, or by 0.3 for an early metal's d and 0.7 for a metal's p."}, "notes": ["Our DFT code projects the states on free atoms' orbitals, made orthogonal by Löwdin's method, and our own script averages over energy, so counts and shares are approximate.", "A shell's centre is the mean energy of the middle 80% of its filled states, over all its element's atoms, and its marks are the means around their 10% and 90% points. Its count includes its share of the bonds, so a formally empty shell has one too.", "Energies are from the Fermi level, and states are counted down to −12 eV, or −17 for Nb 4d, Ga 4s and Ga 4p. A shell may have gaps between its marks, so its centre is a mean and needn't be a level. Weight in a distant band can pull a mark far out, and the centre too.", "Densities of states are of both spins, and are converged to about 5%, except beside narrow peaks and in dips. Those at the Fermi level are averaged over about 0.1 eV, so beside a steep edge they take in its tail.", "The rest of the states lies in shells that aren't named, such as most elements' outer s, or in no orbital, as between the atoms. Most metals' empty p shells aren't projected on, so their neighbours' counts and shares take in part of that weight."], "values": {"filled_shells": {"Nb 4d": {"electrons_per_atom": 4.1, "centre_eV": -2.84, "lower_mark_eV": -5.1, "upper_mark_eV": -0.6}, "Rh 4d": {"electrons_per_atom": 8.2, "centre_eV": -3.28, "lower_mark_eV": -5.0, "upper_mark_eV": -1.5}, "Ga 4s": {"electrons_per_atom": 1.1, "centre_eV": -7.57, "lower_mark_eV": -8.8, "upper_mark_eV": -1.9}, "Ga 4p": {"electrons_per_atom": 2.3, "centre_eV": -3.87, "lower_mark_eV": -5.9, "upper_mark_eV": -0.9}}, "states_at_the_fermi_level_per_eV_per_atom": 0.48, "mean_states_per_eV_per_atom_in_ranges_from_the_fermi_level": {"−1.5 to 0 eV": 0.74, "−0.3 to 0 eV": 0.45, "0 to 0.3 eV": 0.66, "0 to 1.5 eV": 0.86}, "shares_at_the_fermi_level_percent": {"Nb 4d": 56, "Rh 4d": 34, "Ga 4p": 3, "Ga 4s": 1, "the rest": 7}, "states_at_the_fermi_level_per_eV_per_atom_of_its_element": {"Nb 4d": 0.64, "Rh 4d": 0.33, "Ga 4s": 0.03, "Ga 4p": 0.17}}, "structure": {"cell": {"a": 4.125, "b": 7.305, "c": 12.233}, "sites": [["Nb", "2a", 0, 0, 0], ["Nb", "4i", 0, 0, 0.3183], ["Nb", "4j", 0.5, 0, 0.1446], ["Rh", "4h", 0, 0.215, 0.5], ["Rh", "8l", 0, 0.2661, 0.1673], ["Ga", "2d", 0.5, 0, 0.5]], "relaxed_in": "r²SCAN", "starting_structure": "a guess, made by putting other elements into another crystal's structure, and relaxing or resizing it with learned potentials"}, "ground_state": {"method": "r²SCAN", "program": "our DFT code", "energy_above_hull_meV_per_atom": 0, "magnetic_order": "none"}, "notes_on_the_results": {"notes": ["Within 1.5 eV of the Fermi level the density of states, per eV and atom and averaged over about 0.1 eV, is highest (1.04) at −1.00 eV. Within 1.5 eV of the Fermi level it is lowest (0.41) at −0.10 eV."]}, "run_times": {"this_property": ["Our DFT code, r²SCAN single point with density of states (12 atoms, 9×9×9 k-mesh, 17×17×17 k-mesh for the density of states): 99 s on 16 vCPUs (AMD EPYC)."]}}